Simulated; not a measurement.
{"series": "Ordered monolayers: R–COOH → RCOO* + ½ H₂; bare Cu(111); 3.04 molecules per nm²", "what_changes": "the tail", "about": "These values are gathered from the members' own records, and the series may have further members that aren't given here. A pair of members is compared in the methods that have both. The methods disagree on it if two put it in opposite orders, each by more than any stated margin, and it's otherwise too close to tell if one is within that margin. Signs are counted likewise. A percentage is null where the mean size is within the margin. Agreement between methods doesn't show that they're right.", "quantities": [{"quantity": "the energy of the equation, per molecule, in eV", "methods_and_checks": ["Plane-wave PAW DFT in VASP 6.6.1, at 0 K with no vibrations. rev-vdW-DF2 relaxed the structures, and r²SCAN+rVV10, optB88-vdW and BEEF-vdW are single points on those. These calculations missed our marks against measured monolayers, as their changes of work function are off by 69 to 87%, mostly too negative, and their energies are unchecked. A second, harder search of 55 random layers found a packing over 0.1 eV lower for 3 of them, by up to 0.3 eV (16%). It moved their changes of work function, which depend strongly on the packing, by about 0.14 eV (12%) on average, and by up to 1.6 eV."], "members": [{"member": "R = 1H,1H,2H,2H-perfluorohexyl", "rev-vdW-DF2": -1.0, "r²SCAN+rVV10": -1.32, "optB88-vdW": -1.36, "BEEF-vdW": -0.86}, {"member": "R = pentafluorophenyl", "rev-vdW-DF2": -0.94, "r²SCAN+rVV10": -1.28, "optB88-vdW": -1.23, "BEEF-vdW": -0.7}, {"member": "R = 1H,1H,2H,2H-perfluorodecyl", "rev-vdW-DF2": -1.2, "r²SCAN+rVV10": -1.56, "optB88-vdW": -1.76, "BEEF-vdW": -1.25}, {"member": "R = 12,12,12-trifluorododecyl", "rev-vdW-DF2": -1.52, "r²SCAN+rVV10": -1.75, "optB88-vdW": -2.04, "BEEF-vdW": -1.21}], "agreement": {"margin": 0.1, "all methods": {"on_each_member's_sign": {"agree": 4, "disagree": 0}, "on_each_pair's_order": {"agree": 4, "disagree": 0, "too_close_to_tell": 2}}, "r²SCAN+rVV10 against rev-vdW-DF2": {"on_each_member's_sign": {"agree": 4, "disagree": 0}, "on_each_pair's_order": {"agree": 5, "disagree": 0, "too_close_to_tell": 1}, "mean_difference": -0.313, "mean_absolute_difference_as_percent_of_the_mean_size": 26.8, "mean_absolute_difference_in_changes_between_members_as_percent_of_their_mean_size": 21.1}, "optB88-vdW against rev-vdW-DF2": {"on_each_member's_sign": {"agree": 4, "disagree": 0}, "on_each_pair's_order": {"agree": 5, "disagree": 0, "too_close_to_tell": 1}, "mean_difference": -0.433, "mean_absolute_difference_as_percent_of_the_mean_size": 37.1, "mean_absolute_difference_in_changes_between_members_as_percent_of_their_mean_size": 50.0}, "BEEF-vdW against rev-vdW-DF2": {"on_each_member's_sign": {"agree": 4, "disagree": 0}, "on_each_pair's_order": {"agree": 4, "disagree": 0, "too_close_to_tell": 2}, "mean_difference": 0.16, "mean_absolute_difference_as_percent_of_the_mean_size": 15.9, "mean_absolute_difference_in_changes_between_members_as_percent_of_their_mean_size": 60.8}}}, {"quantity": "the change of work function, in eV", "methods_and_checks": ["Plane-wave PAW DFT in VASP 6.6.1, at 0 K with no vibrations. rev-vdW-DF2 relaxed the structures, and r²SCAN+rVV10, optB88-vdW and BEEF-vdW are single points on those. These calculations missed our marks against measured monolayers, as their changes of work function are off by 69 to 87%, mostly too negative, and their energies are unchecked. A second, harder search of 55 random layers found a packing over 0.1 eV lower for 3 of them, by up to 0.3 eV (16%). It moved their changes of work function, which depend strongly on the packing, by about 0.14 eV (12%) on average, and by up to 1.6 eV."], "members": [{"member": "R = 1H,1H,2H,2H-perfluorohexyl", "rev-vdW-DF2": 0.03, "r²SCAN+rVV10": -0.02, "optB88-vdW": 0.09, "BEEF-vdW": 0.19}, {"member": "R = pentafluorophenyl", "rev-vdW-DF2": 0.06, "r²SCAN+rVV10": -0.01, "optB88-vdW": 0.1, "BEEF-vdW": 0.21}, {"member": "R = 1H,1H,2H,2H-perfluorodecyl", "rev-vdW-DF2": 0.87, "r²SCAN+rVV10": 0.83, "optB88-vdW": 0.89, "BEEF-vdW": 1.03}, {"member": "R = 12,12,12-trifluorododecyl", "rev-vdW-DF2": -0.24, "r²SCAN+rVV10": -0.29, "optB88-vdW": -0.19, "BEEF-vdW": -0.1}], "agreement": {"margin": 0.3, "all methods": {"on_each_member's_sign": {"agree": 1, "disagree": 0, "too_close_to_tell": 3}, "on_each_pair's_order": {"agree": 3, "disagree": 0, "too_close_to_tell": 3}}, "r²SCAN+rVV10 against rev-vdW-DF2": {"on_each_member's_sign": {"agree": 1, "disagree": 0, "too_close_to_tell": 3}, "on_each_pair's_order": {"agree": 3, "disagree": 0, "too_close_to_tell": 3}, "mean_difference": -0.0525, "mean_absolute_difference_as_percent_of_the_mean_size": null, "mean_absolute_difference_in_changes_between_members_as_percent_of_their_mean_size": 2.7}, "optB88-vdW against rev-vdW-DF2": {"on_each_member's_sign": {"agree": 1, "disagree": 0, "too_close_to_tell": 3}, "on_each_pair's_order": {"agree": 3, "disagree": 0, "too_close_to_tell": 3}, "mean_difference": 0.0425, "mean_absolute_difference_as_percent_of_the_mean_size": null, "mean_absolute_difference_in_changes_between_members_as_percent_of_their_mean_size": 3.9}, "BEEF-vdW against rev-vdW-DF2": {"on_each_member's_sign": {"agree": 1, "disagree": 0, "too_close_to_tell": 3}, "on_each_pair's_order": {"agree": 3, "disagree": 0, "too_close_to_tell": 3}, "mean_difference": 0.152, "mean_absolute_difference_as_percent_of_the_mean_size": null, "mean_absolute_difference_in_changes_between_members_as_percent_of_their_mean_size": 2.1}}}]}